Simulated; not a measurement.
{"material": "Fm-3m ZrO₂(111) on I4₁22 CdAs₂(100)", "family": "junctions of semiconductors and insulators", "design": {"substrate": "CdAs2", "film": "ZrO2 Fm-3m", "fit": 1}, "method": "One abrupt interface between two stoichiometric slabs in vacuum, at 0 K, with the film strained to the substrate. Indices are on the axes of each space group's standard setting. Each crystal was relaxed beforehand in r²SCAN+rVV10 in VASP. The learned potential PET-MAD ranked its faces and endings, and with D3 chose the arrangement, and but for magnetic metals and some other magnets set the film's thinning and inner displacements and each slab's far face, which DFT holds as they are. r²SCAN+rVV10 in our DFT code (PAW, 480 eV, dipole correction) relaxed up to 6 Å on each side of the interface, and the same atoms of each slab alone, for up to three pairs of endings. The values are those of the pair with the highest work of separation less the cost of its two cuts, which is the potential's less what the bare slabs gain in DFT. Band edges are those of the unstrained bulk crystals in HSE06, plus any spin–orbit shift from r²SCAN in VASP, lined up by the atoms' potentials in each slab's middle, and followed to the interface along any field there.", "check_against_measurements": {"summary": "The valence offsets were compared with published measurements on 103 pairs, whatever face was measured, and the conduction offsets on 40, many of them derived from measured gaps. They were 0.91 and 0.93 eV off (root mean square). Half of the valence offsets were within 0.38 eV, but 19 missed by over 1 eV, and the worst by 3.9 eV. Sorted afterwards, those with a face that is said to be made neutral by a partly filled plane, or with a warning of a field, did no better than predicting no change, and those with a gap of over 6 eV were about 1.2 eV off. The work and the dipole are unchecked. About a fifth of the library was added after this comparison: most of its magnets, ordered alloys and semimetals, every crystal of over 24 atoms, and those with Pr, Nd or a noble gas.", "properties": {"valence offset": {"bar": "missed, with a mean error in a change of 0.92 eV, against a bar of 0.35 and 1.76 for predicting no change", "least_change_taken_as_resolved": "0.95 eV"}, "conduction offset": {"bar": "missed, with a mean error in a change of 0.70 eV, against a bar of 0.35 and 1.42 for predicting no change", "least_change_taken_as_resolved": "0.95 eV"}}}, "known_limit": "Our DFT code often warns that a k-mesh, which is shifted off Γ, lacks the crystal's symmetry. For 107 bulk crystals with that warning, the HSE06 gaps were within 0.1 eV of VASP's. Its effect on the slabs is untested.", "warnings": ["Nothing tests how far the two crystals would react in time, or whether this interface could be grown. Other faces, endings or oxygen contents can give very different values."], "caution": "Some of these results are doubtful; see the notes after them.", "substrate": {"formula": "CdAs2", "space_group": "I4_122", "lattice_lengths_A": [7.997, 7.997, 4.701], "face": "(100)", "cells_in_the_ending": 1, "outer_planes_before_relaxing": "Cd, As at 0.5 Å, As₂ at 2.0 Å (the cut goes through a plane of Cd₂, and leaves it partly filled, with Cd)", "on_the_relaxed_bare_face": "each element's outermost atom lies at a depth of 0.0 Å for Cd and 0.3 Å for As", "hse06_gap_eV": 0.91, "r2scan_rvv10_gap_without_spin_orbit_coupling_eV": 0.6, "spin_orbit_coupling_included": true, "bare_ionisation_energy_eV": 5.02, "bare_electron_affinity_eV": 4.11}, "film": {"formula": "ZrO2", "space_group": "Fm-3m", "lattice_lengths_A": [5.081, 5.081, 5.081], "face": "(111)", "cells_in_the_ending": 1, "outer_planes_before_relaxing": "O, Zr at 0.7 Å, O at 1.5 Å, O at 2.9 Å", "on_the_relaxed_bare_face": "each element's outermost atom lies at a depth of 0.0 Å for O and 0.8 Å for Zr", "note": "The lattice lengths are the unstrained crystal's, and the bare levels the strained film's.", "hse06_gap_eV": 5.0, "r2scan_rvv10_gap_without_spin_orbit_coupling_eV": 3.89, "spin_orbit_coupling_included": true, "bare_ionisation_energy_eV": 8.01, "bare_electron_affinity_eV": 3.01}, "fit": "7 cells of ZrO₂(111) on 2 of CdAs₂(100), with [12-3] along [01-1], in 75.2 Å² and 219 atoms; the film is strained by −1.1% and −2.9% in the plane and +2.3% along its normal", "values": {"valence_offset_eV": -3.61, "conduction_offset_eV": 0.47, "work_of_separation_J_per_m2": 0.44, "shortest_distance_across_A": 2.34, "interface_dipole_eV": -0.63, "alignment": "straddling (type I), with the lower conduction edge in CdAs₂ and the higher valence edge in CdAs₂"}, "standard_errors": {}, "definitions": {"valence_offset_eV": "The film's valence edge less the substrate's.", "conduction_offset_eV": "The film's conduction edge less the substrate's.", "work_of_separation_J_per_m2": "The energy to part the interface into two relaxed slabs, with the film still strained.", "shortest_distance_across_A": "The shortest distance between an atom of the substrate and one of the film.", "interface_dipole_eV": "How far joining raises the film's levels against the substrate's, from where a common vacuum level puts them."}, "search": ["the learned potential PET-MAD, with D3's dispersion, relaxed 32 placings, and has a work of separation of 0.62 J/m² for this one", "CdAs₂ ends, before relaxing and in one cell of its face, in Cd, As at 0.5 Å, As₂ at 2.0 Å (the cut goes through a plane of Cd₂, and leaves it partly filled, with Cd)", "ZrO₂ ends, before relaxing and in one cell of its face, in O, Zr at 0.7 Å, O at 1.5 Å, O at 2.9 Å"], "other_endings": [], "bonding": "shortest distance across 2.34 Å (O–Cd, the film's atom first); contacts within 1.17 times their covalent radii and 0.7 Å of both atoms' shortest: O–Cd 2.7 per nm² at 2.34–2.35 Å, Zr–As 1.3 per nm² at 2.90 Å", "structure": {"cell_A": [[4.701, 7.997, 0.0], [-4.701, 7.997, 0.0], [0.0, 0.0, 60.48]], "symbols": "Cd As As As As Cd Cd As As As As Cd Cd As As As As Cd Cd As As As As Cd Cd As As As As Cd Cd As As As As Cd Cd As As As As Cd Cd As As As As Cd Cd As As As As Cd Cd As As As As Cd Cd As As As As Cd Cd As As As As Cd O Zr O O Zr O O Zr O O Zr O O Zr O O Zr O O Zr O O Zr O O Zr O O Zr O O Zr O O Zr O O Zr O O Zr O O Zr O O Zr O O Zr O O Zr O O Zr O O Zr O O Zr O O Zr O O Zr O O Zr O O Zr O O Zr O O Zr O O Zr O O Zr O O Zr O O Zr O O Zr O O Zr O O Zr O O Zr O O Zr O O Zr O O Zr O O Zr O O Zr O O Zr O O Zr O O Zr O O Zr O O Zr O O Zr O O Zr O O Zr O O Zr O", "substrate_atoms": 72, "positions_from_the_learned_potential_A": [[0.08, 8.5, 7.5], [-2.71, 10.2, 7.58], [0.59, 3.61, 9.02], [-1.85, 8.55, 9.19], [-0.54, 10.09, 10.59], [2.3, 4.06, 11.01], [-3.61, 8.09, 11.27], [-0.59, 13.99, 11.63], [2.94, 7.51, 13.13], [0.59, 4.48, 13.13], [1.76, 6.0, 14.65], [-0.0, 8.0, 15.13], [-1.18, 12.0, 15.13], [-2.94, 10.0, 15.62], [0.59, 3.51, 17.13], [-1.76, 8.48, 17.13], [-0.59, 10.0, 18.65], [2.35, 4.0, 19.13], [-3.53, 8.0, 19.13], [-0.59, 13.99, 19.61], [2.94, 7.51, 21.13], [0.59, 4.48, 21.13], [1.76, 6.0, 22.64], [-0.0, 8.0, 23.13], [-1.18, 12.0, 23.13], [-2.94, 10.0, 23.61], [0.59, 3.51, 25.13], [-1.76, 8.48, 25.13], [-0.57, 9.99, 26.62], [-2.33, 12.0, 27.12], [-3.54, 7.99, 27.18], [-0.59, 13.96, 27.65], [3.02, 7.54, 29.16], [0.58, 4.48, 29.12], [1.8, 6.06, 30.57], [-1.13, 12.17, 31.09], [0.08, 0.51, 7.5], [1.99, 10.2, 7.58], [0.59, 11.6, 9.02], [2.85, 8.55, 9.19], [-0.54, 2.1, 10.59], [2.3, 12.06, 11.01], [1.09, 8.09, 11.27], [-0.59, 5.99, 11.63], [-1.76, 7.51, 13.13], [0.59, 12.48, 13.13], [-2.94, 6.0, 14.65], [4.7, 8.0, 15.13], [-1.18, 4.0, 15.13], [1.76, 10.0, 15.62], [0.59, 11.51, 17.13], [2.94, 8.48, 17.13], [-0.59, 2.0, 18.65], [2.35, 12.0, 19.13], [1.18, 8.0, 19.13], [-0.59, 6.0, 19.61], [-1.76, 7.51, 21.13], [0.59, 12.48, 21.13], [-2.94, 6.0, 22.64], [4.7, 8.0, 23.13], [-1.18, 4.0, 23.13], [1.76, 10.0, 23.61], [0.59, 11.51, 25.13], [2.94, 8.48, 25.13], [-0.59, 2.0, 26.61], [-2.3, 4.05, 27.11], [1.22, 8.01, 27.25], [-0.62, 6.06, 27.67], [-1.79, 7.66, 29.13], [0.68, 12.52, 29.18], [-3.15, 6.29, 30.59], [-0.88, 5.31, 31.21], [-0.99, 9.07, 52.98], [-0.34, 7.18, 52.15], [1.03, 8.69, 51.38], [-0.34, 7.18, 49.96], [1.01, 8.7, 49.19], [-1.01, 9.08, 48.43], [0.99, 8.71, 46.96], [-1.03, 9.09, 46.2], [-0.35, 7.18, 45.43], [-1.03, 9.09, 43.96], [-0.35, 7.19, 43.2], [0.99, 8.71, 42.43], [-0.36, 7.19, 40.96], [0.99, 8.71, 40.19], [-1.02, 9.09, 39.43], [0.98, 8.72, 37.95], [-1.03, 9.12, 37.23], [-0.36, 7.27, 36.37], [-1.14, 9.23, 34.9], [-0.42, 7.24, 34.26], [0.95, 8.72, 33.42], [1.03, 3.35, 52.98], [-3.02, 9.46, 52.15], [-1.66, 10.97, 51.38], [-3.03, 9.46, 49.96], [-1.68, 10.98, 49.19], [1.01, 3.37, 48.43], [-1.7, 11.0, 46.96], [0.99, 3.38, 46.2], [-3.04, 9.47, 45.43], [0.99, 3.38, 43.96], [-3.04, 9.47, 43.2], [-1.69, 10.99, 42.43], [-3.04, 9.47, 40.96], [-1.7, 10.99, 40.19], [0.99, 3.37, 39.43], [-1.71, 11.0, 37.95], [0.99, 3.39, 37.25], [-3.08, 9.5, 36.43], [1.06, 3.41, 34.82], [-3.19, 9.39, 34.29], [-1.46, 11.25, 33.07], [-0.31, 12.49, 52.98], [0.34, 10.6, 52.15], [1.7, 12.11, 51.38], [0.33, 10.61, 49.96], [1.68, 12.13, 49.19], [-0.34, 12.51, 48.43], [1.66, 12.14, 46.96], [-0.35, 12.52, 46.2], [0.32, 10.61, 45.43], [-0.36, 12.52, 43.96], [0.32, 10.61, 43.2], [1.67, 12.13, 42.43], [0.31, 10.62, 40.96], [1.66, 12.14, 40.19], [-0.35, 12.51, 39.43], [1.67, 12.14, 37.91], [-0.36, 12.52, 37.24], [0.31, 10.6, 36.42], [-0.39, 12.51, 35.03], [0.34, 10.62, 34.23], [1.64, 12.17, 33.4], [1.7, 6.78, 52.98], [2.35, 4.89, 52.15], [3.71, 6.4, 51.38], [2.35, 4.89, 49.96], [3.69, 6.42, 49.19], [1.68, 6.79, 48.43], [3.67, 6.43, 46.96], [1.66, 6.8, 46.2], [2.34, 4.9, 45.43], [1.66, 6.81, 43.96], [2.33, 4.9, 43.2], [3.68, 6.42, 42.43], [2.33, 4.9, 40.96], [3.68, 6.42, 40.19], [1.67, 6.8, 39.43], [3.65, 6.44, 37.95], [1.64, 6.8, 37.22], [2.32, 4.9, 36.44], [1.58, 6.73, 34.9], [2.45, 4.92, 34.26], [3.7, 6.45, 33.42], [-4.34, 7.92, 52.98], [1.01, 14.03, 52.15], [-2.33, 7.54, 51.38], [1.0, 14.03, 49.96], [-2.35, 7.56, 49.19], [-4.37, 7.94, 48.43], [-2.37, 7.57, 46.96], [-4.38, 7.95, 46.2], [0.99, 14.04, 45.43], [-4.39, 7.95, 43.96], [0.99, 14.04, 43.2], [-2.36, 7.56, 42.43], [0.99, 14.04, 40.96], [-2.37, 7.57, 40.19], [-4.38, 7.94, 39.43], [-2.38, 7.57, 37.92], [-4.4, 7.94, 37.25], [0.95, 14.05, 36.42], [-4.42, 7.97, 35.02], [1.01, 14.03, 34.24], [-2.41, 7.58, 33.43], [2.37, 10.21, 52.98], [3.02, 8.32, 52.15], [-0.32, 1.83, 51.38], [3.02, 8.32, 49.96], [-0.34, 1.85, 49.19], [2.35, 10.22, 48.43], [-0.36, 1.86, 46.96], [2.33, 10.23, 46.2], [3.01, 8.33, 45.43], [2.33, 10.23, 43.96], [3.0, 8.33, 43.2], [-0.35, 1.85, 42.43], [3.0, 8.33, 40.96], [-0.35, 1.85, 40.19], [2.34, 10.23, 39.43], [-0.39, 1.85, 37.95], [2.32, 10.22, 37.23], [2.95, 8.3, 36.38], [2.3, 10.25, 34.99], [2.94, 8.32, 34.23], [-0.42, 1.83, 33.39], [-1.66, 5.64, 52.98], [-1.01, 3.75, 52.15], [0.35, 5.26, 51.38], [-1.01, 3.75, 49.96], [0.33, 5.27, 49.19], [-1.68, 5.65, 48.43], [0.31, 5.28, 46.96], [-1.7, 5.66, 46.2], [-1.02, 3.76, 45.43], [-1.7, 5.67, 43.96], [-1.03, 3.76, 43.2], [0.32, 5.28, 42.43], [-1.03, 3.76, 40.96], [0.32, 5.28, 40.19], [-1.69, 5.66, 39.43], [0.28, 5.31, 37.92], [-1.72, 5.68, 37.21], [-0.96, 3.73, 36.39], [-1.72, 5.68, 35.05], [-1.03, 3.75, 34.28], [0.02, 5.31, 33.24]], "relaxed_positions_A": [[0.08, 8.5, 7.5], [-2.71, 10.2, 7.58], [0.59, 3.61, 9.02], [-1.85, 8.55, 9.19], [-0.54, 10.09, 10.59], [2.3, 4.06, 11.01], [-3.61, 8.09, 11.27], [-0.59, 13.99, 11.63], [2.94, 7.51, 13.13], [0.59, 4.48, 13.13], [1.76, 6.0, 14.65], [0.0, 8.0, 15.13], [-1.18, 12.0, 15.13], [-2.94, 10.0, 15.62], [0.59, 3.51, 17.13], [-1.76, 8.48, 17.13], [-0.59, 10.0, 18.65], [2.35, 4.0, 19.13], [-3.53, 8.0, 19.13], [-0.59, 13.99, 19.61], [2.94, 7.51, 21.13], [0.59, 4.48, 21.13], [1.76, 6.0, 22.64], [0.0, 8.0, 23.13], [-1.18, 12.0, 23.13], [-2.94, 10.0, 23.61], [0.59, 3.51, 25.13], [-1.76, 8.48, 25.13], [-0.58, 9.99, 26.64], [-2.29, 12.09, 26.96], [-3.5, 8.06, 27.21], [-0.62, 14.04, 27.63], [3.04, 7.59, 29.22], [0.63, 4.51, 29.06], [1.7, 6.12, 30.6], [-1.3, 12.14, 30.84], [0.08, 0.51, 7.5], [1.99, 10.2, 7.58], [0.59, 11.6, 9.02], [2.85, 8.55, 9.19], [-0.54, 2.1, 10.59], [2.3, 12.06, 11.01], [1.09, 8.09, 11.27], [-0.59, 5.99, 11.63], [-1.76, 7.51, 13.13], [0.59, 12.48, 13.13], [-2.94, 6.0, 14.65], [4.7, 8.0, 15.13], [-1.18, 4.0, 15.13], [1.76, 10.0, 15.62], [0.59, 11.51, 17.13], [2.94, 8.48, 17.13], [-0.59, 2.0, 18.65], [2.35, 12.0, 19.13], [1.18, 8.0, 19.13], [-0.59, 6.0, 19.61], [-1.76, 7.51, 21.13], [0.59, 12.48, 21.13], [-2.94, 6.0, 22.64], [4.7, 8.0, 23.13], [-1.18, 4.0, 23.13], [1.76, 10.0, 23.61], [0.59, 11.51, 25.13], [2.94, 8.48, 25.13], [-0.6, 2.01, 26.64], [-2.3, 4.1, 27.02], [1.25, 8.08, 27.3], [-0.68, 6.12, 27.68], [-1.81, 7.69, 29.24], [0.61, 12.48, 29.1], [-3.26, 6.22, 30.58], [-1.04, 5.01, 30.95], [-0.94, 9.1, 52.74], [-0.29, 7.22, 51.9], [1.07, 8.72, 51.13], [-0.29, 7.22, 49.71], [1.05, 8.74, 48.94], [-0.96, 9.12, 48.18], [1.03, 8.75, 46.71], [-0.98, 9.13, 45.95], [-0.3, 7.22, 45.18], [-0.98, 9.13, 43.71], [-0.31, 7.22, 42.95], [1.04, 8.74, 42.18], [-0.31, 7.23, 40.71], [1.04, 8.75, 39.94], [-0.97, 9.12, 39.18], [1.03, 8.75, 37.65], [-1.0, 9.16, 36.92], [-0.33, 7.22, 36.1], [-1.08, 9.22, 34.74], [-0.37, 7.26, 33.96], [1.01, 8.77, 33.22], [1.08, 3.39, 52.74], [-2.98, 9.5, 51.9], [-1.61, 11.01, 51.13], [-2.98, 9.5, 49.71], [-1.63, 11.02, 48.94], [1.05, 3.4, 48.18], [-1.65, 11.03, 46.71], [1.04, 3.41, 45.95], [-2.99, 9.51, 45.18], [1.03, 3.42, 43.71], [-2.99, 9.51, 42.95], [-1.65, 11.03, 42.18], [-3.0, 9.51, 40.71], [-1.65, 11.03, 39.94], [1.04, 3.41, 39.18], [-1.69, 11.01, 37.72], [1.04, 3.44, 36.96], [-3.09, 9.55, 36.14], [1.1, 3.49, 34.58], [-3.08, 9.46, 34.01], [-1.48, 11.16, 32.96], [-0.27, 12.53, 52.74], [0.38, 10.64, 51.9], [1.74, 12.15, 51.13], [0.38, 10.64, 49.71], [1.72, 12.16, 48.94], [-0.29, 12.54, 48.18], [1.7, 12.18, 46.71], [-0.31, 12.55, 45.95], [0.37, 10.65, 45.18], [-0.31, 12.56, 43.71], [0.36, 10.65, 42.95], [1.71, 12.17, 42.18], [0.36, 10.65, 40.71], [1.71, 12.17, 39.94], [-0.3, 12.55, 39.18], [1.75, 12.11, 37.7], [-0.29, 12.58, 36.96], [0.32, 10.71, 36.15], [-0.23, 12.7, 34.69], [0.39, 10.67, 34.0], [1.71, 12.07, 33.06], [1.75, 6.82, 52.74], [2.4, 4.93, 51.9], [3.76, 6.44, 51.13], [2.39, 4.93, 49.71], [3.74, 6.45, 48.94], [1.73, 6.83, 48.18], [3.72, 6.46, 46.71], [1.71, 6.84, 45.95], [2.38, 4.94, 45.18], [1.7, 6.85, 43.71], [2.38, 4.94, 42.95], [3.73, 6.46, 42.18], [2.38, 4.94, 40.71], [3.72, 6.46, 39.94], [1.71, 6.84, 39.18], [3.61, 6.5, 37.74], [1.69, 6.82, 36.92], [2.43, 4.9, 36.16], [1.65, 6.74, 34.66], [2.55, 4.95, 33.99], [3.72, 6.54, 33.07], [-4.3, 7.96, 52.74], [1.05, 14.07, 51.9], [-2.29, 7.58, 51.13], [1.05, 14.07, 49.71], [-2.3, 7.6, 48.94], [-4.32, 7.97, 48.18], [-2.33, 7.61, 46.71], [-4.34, 7.98, 45.95], [1.04, 14.07, 45.18], [-4.34, 7.99, 43.71], [1.04, 14.08, 42.95], [-2.32, 7.6, 42.18], [1.03, 14.08, 40.71], [-2.32, 7.6, 39.94], [-4.33, 7.98, 39.18], [-2.29, 7.68, 37.69], [-4.35, 7.96, 36.94], [0.99, 14.08, 36.51], [-4.24, 7.86, 34.69], [1.09, 14.12, 33.45], [-2.27, 7.73, 33.03], [2.42, 10.25, 52.74], [3.07, 8.36, 51.9], [-0.27, 1.87, 51.13], [3.06, 8.36, 49.71], [-0.29, 1.88, 48.94], [2.4, 10.26, 48.18], [-0.31, 1.89, 46.71], [2.38, 10.27, 45.95], [3.06, 8.36, 45.18], [2.38, 10.27, 43.71], [3.05, 8.37, 42.95], [-0.3, 1.89, 42.18], [3.05, 8.37, 40.71], [-0.31, 1.89, 39.94], [2.38, 10.27, 39.18], [-0.36, 1.92, 37.71], [2.38, 10.27, 36.95], [3.08, 8.31, 36.08], [2.34, 10.29, 34.8], [3.02, 8.35, 33.96], [-0.38, 1.87, 33.22], [-1.61, 5.68, 52.74], [-0.96, 3.79, 51.9], [0.4, 5.3, 51.13], [-0.97, 3.79, 49.71], [0.38, 5.31, 48.94], [-1.63, 5.69, 48.18], [0.36, 5.32, 46.71], [-1.65, 5.7, 45.95], [-0.97, 3.79, 45.18], [-1.65, 5.7, 43.71], [-0.98, 3.8, 42.95], [0.37, 5.32, 42.18], [-0.98, 3.8, 40.71], [0.36, 5.32, 39.94], [-1.65, 5.7, 39.18], [0.37, 5.35, 37.7], [-1.71, 5.74, 36.91], [-0.92, 3.84, 36.13], [-1.92, 5.76, 34.76], [-1.02, 3.8, 34.03], [-0.07, 5.37, 33.05]], "largest_force_eV_per_A": 0.064}, "notes_on_the_results": {"warnings": ["CdAs₂'s bare levels, and so the dipole, are those of its partly filled plane, and may be far from a real surface's. So may the line-up, where the crystals hardly bond.", "Alone, the slab of CdAs₂ has rearranged, moving an atom of Cd by 2.6 Å. Its bare levels are that slab's, and the work is measured against it."]}, "run_times": ["structure search with the learned potential PET-MAD and D3 (219 atoms): 644 s on 16 vCPUs (AMD EPYC).", "r²SCAN+rVV10 potentials and edges of a bulk crystal in our DFT code, 2 runs (3 to 6 atoms): 3 to 7 s each on 16 vCPUs (AMD EPYC).", "HSE06 band edges of a bulk crystal in our DFT code, 2 runs (3 to 6 atoms): 7 to 24 s each on 16 vCPUs (AMD EPYC, Intel Xeon).", "r²SCAN+rVV10 relaxation of a slab in our DFT code, 3 runs (72 to 219 atoms): 79 to 2,555 s each on 16 vCPUs (Intel Xeon).", "r²SCAN+rVV10 single point of a slab in our DFT code (219 atoms): 502 s on 60 vCPUs (Intel Xeon).", "r²SCAN+rVV10 single point of a slab in our DFT code, 2 runs (72 to 147 atoms): 71 to 173 s each on 16 vCPUs (AMD EPYC, Intel Xeon)."]}